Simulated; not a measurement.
{"series": "Selective deposition: RuCpEt(CO)₂ [dicarbonyl(cyclopentadienyl)(ethyl)ruthenium] on a layer of SiMe₂(NMe₂)₂ [bis(dimethylamino)dimethylsilane] on each surface", "what_changes": "the surface", "about": "These values are gathered from the members' own records, and the series may have further members that aren't given here. A pair of members is compared in the methods that have both. The methods disagree on it if two put it in opposite orders, each by more than any stated margin, and it's otherwise too close to tell if one is within that margin. Signs are counted likewise. A percentage is null where the mean size is within the margin. Agreement between methods doesn't show that they're right.", "quantities": [{"quantity": "the whole precursor's adsorption energy on the full layer, in eV", "methods_and_checks": ["Plane-wave PAW DFT on slabs in the DFT code. Learned potentials proposed the structures, r²SCAN+rVV10 converged them, and any other method is a single point on those. Energies have no zero-point terms. Each member has the fastest of its searched reactions, by transition-state theory at 250 °C and 10 Pa, so the sort can change along the series. A product can fall back until its by-product leaves, or until a further step uses it up, which is assumed to take a second. An H atom that splits off an arriving molecule on a metal is assumed not to return. The layer is one packing in a small periodic cell, on an ideal slab, and a missing molecule repeats in every cell. A real layer has a range of gaps, and boundaries and dirt, and can spread aside to make room. A co-reactant can also change it, as by hydrolysing a silane's remaining ligands. So these numbers don't say whether a real film grows. No barrier in a layer has been checked against a measurement. Forty cases on layers were searched again, from another seed and with twice the effort. In r²SCAN+rVV10, 76 bound states moved by 0.06 eV on average (5% of the binding), and three were lower by 0.2 to 0.9 eV. 126 reactions' tops moved by 0.15 eV (13% of their mean distance from the gas's level): 12 were lower by 0.2 to 1.3 eV, and 14 higher by 0.2 to 1.0. So the fastest rate at 250 °C moved over a hundredfold on 17 of 75 faces. Both searches share their potentials and their rules for sites, and can miss the same path. These are calculated steps on ideal slabs, and no forecast of whether or where a film grows, even where the methods agree. A rule that we built on such steps called 22 of 50 published cases of selective deposition rightly (44%), where always saying “no selectivity” gets 25."], "members": [{"member": "amorphous SiO₂ with 4.1 OH per nm²", "r²SCAN+rVV10": -0.78, "rev-vdW-DF2": -0.72, "optB88-vdW": -1.02, "HSE06-D3(BJ)": -0.8, "ωB97M-V": -0.83}, {"member": "bare Ru(0001)", "r²SCAN+rVV10": -0.66, "rev-vdW-DF2": -0.52, "optB88-vdW": -0.77}, {"member": "methylated amorphous SiO₂ (a model of SiOCH), with 2.8 Si–CH₃ and 1.4 OH per nm²", "r²SCAN+rVV10": -0.66, "rev-vdW-DF2": -0.59, "optB88-vdW": -0.88, "HSE06-D3(BJ)": -0.73, "ωB97M-V": -0.75}]}, {"quantity": "the energy of the fastest reaction's top on the full layer, from the reactants, in eV"}, {"quantity": "the whole precursor's adsorption energy on the layer with one molecule missing, in eV", "methods_and_checks": ["Plane-wave PAW DFT on slabs in the DFT code. Learned potentials proposed the structures, r²SCAN+rVV10 converged them, and any other method is a single point on those. Energies have no zero-point terms. Each member has the fastest of its searched reactions, by transition-state theory at 250 °C and 10 Pa, so the sort can change along the series. A product can fall back until its by-product leaves, or until a further step uses it up, which is assumed to take a second. An H atom that splits off an arriving molecule on a metal is assumed not to return. The layer is one packing in a small periodic cell, on an ideal slab, and a missing molecule repeats in every cell. A real layer has a range of gaps, and boundaries and dirt, and can spread aside to make room. A co-reactant can also change it, as by hydrolysing a silane's remaining ligands. So these numbers don't say whether a real film grows. No barrier in a layer has been checked against a measurement. Forty cases on layers were searched again, from another seed and with twice the effort. In r²SCAN+rVV10, 76 bound states moved by 0.06 eV on average (5% of the binding), and three were lower by 0.2 to 0.9 eV. 126 reactions' tops moved by 0.15 eV (13% of their mean distance from the gas's level): 12 were lower by 0.2 to 1.3 eV, and 14 higher by 0.2 to 1.0. So the fastest rate at 250 °C moved over a hundredfold on 17 of 75 faces. Both searches share their potentials and their rules for sites, and can miss the same path. These are calculated steps on ideal slabs, and no forecast of whether or where a film grows, even where the methods agree. A rule that we built on such steps called 22 of 50 published cases of selective deposition rightly (44%), where always saying “no selectivity” gets 25."], "members": [{"member": "amorphous SiO₂ with 4.1 OH per nm²", "r²SCAN+rVV10": -0.77, "rev-vdW-DF2": -0.72, "optB88-vdW": -1.02, "HSE06-D3(BJ)": -0.83, "ωB97M-V": -0.84}, {"member": "bare Ru(0001)", "r²SCAN+rVV10": -2.52, "rev-vdW-DF2": -2.02, "optB88-vdW": -2.08}]}, {"quantity": "the energy of the fastest reaction's top on the layer with one molecule missing, from the reactants, in eV"}]}